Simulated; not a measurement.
{"reaction": "MoH2Cp2 + CH3OH → MoH2(CH3O)Cp + CpH", "what": "Protolysis in the gas: the CH3O of CH3OH takes the place of Cp on Mo, and that leaves with its H.", "abbreviations": {"CpH": "cyclopentadiene, C5H6", "Cp": "cyclopentadienyl, C5H5"}, "about": "One reaction of two uncharged molecules in the gas. The first is a precursor for atomic layer or chemical vapour deposition, a fragment of one or the product of its earlier exchanges, and the other a co-reactant, etchant, by-product or radical that it may meet. Such reactions run where doses overlap, and are only analogues of those on a surface. The reaction was listed by rule, so the same pair may react faster in another way, and its molecules may never have been made. Each is taken as a monomer, though some, such as BH3 and many of Al's, dimerise. Formulas show which atoms are joined, and no multiple bonds.", "method": {"program": "PySCF 2.15.1, in Gaussian basis sets with density fitting. Elements beyond Kr have scalar-relativistic core potentials, and lighter ones no relativity.", "search": "The learned potential OrbMol-v2 searched each molecule's shapes, conformers and spins. It sought the path from random guesses with the bonds half made, and by drawing the free molecules together, and followed each saddle down on both sides. Isomers of one complex are taken to interconvert freely.", "structures": "The lowest few forms of each molecule and the lowest path's saddles were relaxed in ωB97X-D3(BJ), in def2-TZVP with def2-SVP on C and H. So were that path's intermediates, and the reactants' complex and the deepest one where the potential binds them by over 34 kJ/mol, in one whole spin. That functional also gave the harmonic vibrations (by finite differences), the dipoles, the Mayer bond orders and the Hirshfeld charges, whose free atoms are spherical, spin-restricted Hartree–Fock ones.", "energies": "Single points on those structures in def2-TZVPD, with no counterpoise correction. ωB97M-V is the main method, and each molecule has the spin that is lowest in it. Open shells are unrestricted, and so is a singlet saddle, pair's complex or molecule with a partly filled d shell, where ωB97X-D3(BJ) finds that lower. Those states were tested for stability only in that functional, from which the others start. The d⁰ molecules of Cr, Ru and Os were tested too, unless a doubt says otherwise, but are taken as open shells only where all four functionals prefer that by 8 kJ/mol or more, since exact exchange favours it. Other singlet molecules are restricted and untested. r²SCAN has no exact exchange, and usually puts barriers too low. Spin–orbit coupling is left out, but for the levels of free O, OH and halogen atoms, which are from separate first-order PBE0 runs in our DFT code.", "thermal_terms": "Ideal gases at 1 bar, of rigid rotors with unscaled harmonic vibrations, each in one conformer. The entropy of modes under about 100 cm⁻¹ is damped by Grimme's formula. All the methods share these terms.", "rates": "Transition-state theory from the free reactants over each saddle, with Eckart's tunnelling. That is in series with their meeting, as hard spheres 5 Å across, and with the products' parting, by detailed balance with such a meeting (or for a single product, with its falling apart at kT/h). They're forward rates, in the limit of high pressure, with any complex in a steady state. An error of 10 kJ/mol changes one eightfold at 300 °C. The shared entropies' error can be tenfold too, and isn't in the spread."}, "known_errors": ["Against measurements on small molecules, ωB97M-V missed three of our five marks. Its reaction enthalpies are off by 7 kJ/mol on average (8%) in 27 cases with no transition metal, which passed, and by 20 (24%) in 14 with one, which missed. Its 16 rates of abstraction are off threefold on average, which passed. Its 12 other rates are off twentyfold, and their changes between like cases by 106%, which missed. The worst are its only two of transition metals: Ti(NMe2)4 with NH3 is ten million times too slow, for no known reason, and Fe(CO)4 with H2, which changes spin, 20,000 times too fast. Its 20 activation energies are off by 7 kJ/mol (42%), which missed. In that order CCSD(T), which lacks that Ti case, is off by 6%, 16%, elevenfold, eightfold and 21%. Four more cases have no calculated rate. Nearly all the rates are of silanes and germanes, and none is of Mo, W, Ru, Rh or Ir, nor of an exchange between centres, a silylation, an addition to an oxo or a transfer of O.", "In 47 random cases with a rate, most of them small, a separate search from other random starts gave one over ten times higher in 1 (2%), by 300,000 times, and over ten times lower in 2.", "DFT refines only the potential's lowest saddle for a stage, unless that fails. "], "molecules": {"MoH2Cp2": {"spin": "singlet", "reacting_bonds": ["Mo–C 2.22 Å, order 0.54; summed over that group's 5 donor atoms, 2.41"], "charges_e": ["Mo +0.35"], "dipole_D": 1.38, "symmetry_number": 2}, "CH3OH": {"spin": "singlet", "reacting_bonds": ["H–O 0.96 Å, order 0.98"], "dipole_D": 1.78, "symmetry_number": 1}, "MoH2(CH3O)Cp": {"spin": "singlet", "reacting_bonds": ["Mo–O 1.83 Å, order 0.94"], "charges_e": ["Mo +0.45"], "dipole_D": 1.55, "symmetry_number": 1}, "CpH": {"spin": "singlet", "reacting_bonds": ["H–C 1.11 Å, order 0.92"], "dipole_D": 0.49, "symmetry_number": 2}}, "reaction_enthalpy_at_298_K_kJ_mol": {"ωB97M-V": 143.0, "PW6B95-D3(BJ)": 149.5, "PBE0-D3(BJ)": 149.0, "r²SCAN-D4": 129.6, "range": "19.9 kJ/mol, 14% of their mean size", "signs": "agree"}, "of_which_zero_point_kJ_mol": -7.0, "reaction_entropy_at_298_K_J_mol_K": 39.2, "ωB97M-V_reaction_free_energy_at_1_bar_kJ_mol": {"100 °C": 128.8, "200 °C": 125.7, "300 °C": 122.6, "400 °C": 119.7}, "paths": [{"whole_spin": "singlet", "tries": 184, "path": "The lowest found. A lower one may exist.", "stages": [{"saddle_between": "the reactants' complex and the products' complex, by descents in DFT", "imaginary_mode_cm-1": "1271i", "enthalpy_over_the_free_reactants_at_298_K_kJ_mol": {"ωB97M-V": 171.9, "PW6B95-D3(BJ)": 169.9, "PBE0-D3(BJ)": 153.4, "r²SCAN-D4": 126.2, "range": "45.7 kJ/mol, 29% of their mean size", "signs": "agree"}, "of_which_zero_point_kJ_mol": -6.8, "entropy_at_298_K_J_mol_K": -166.2, "parting": ["Mo–C 2.17 Å, order 0.64; summed over that group's 5 donor atoms, 1.93", "H–O 1.27 Å, order 0.36"], "forming": ["Mo–O 2.10 Å, order 0.50", "H–C 1.32 Å, order 0.57"], "charge_on_the_first_reactants_atoms_e": 0.09, "structure_Å": "Mo 0.00 0.00 0.00; C -1.84 -1.28 0.59; H -2.78 -0.88 0.96; C -0.72 -1.65 1.37; H -0.65 -1.58 2.46; C 0.29 -2.17 0.49; H 1.27 -2.55 0.78; C -0.22 -2.12 -0.84; H 0.32 -2.40 -1.74; C -1.52 -1.55 -0.78; H -2.17 -1.37 -1.64; C 2.65 1.34 0.52; H 3.73 1.45 0.61; C 1.84 0.41 1.37; H 2.29 -0.45 1.89; C 0.63 1.04 1.79; H 0.05 0.87 2.70; C 0.55 2.24 0.97; H -0.28 2.95 0.98; C 1.77 2.46 0.34; H 2.00 3.34 -0.28; H -1.35 0.83 0.48; H -0.81 0.69 -1.31; C 1.49 0.61 -2.68; H 0.66 0.11 -3.21; H 1.29 1.70 -2.70; H 2.43 0.41 -3.23; O 1.59 0.13 -1.36; H 2.41 0.79 -0.65"}], "lowest_complexes_found": [{"what": "the reactants' complex", "enthalpy_over_the_free_reactants_at_298_K_kJ_mol": {"ωB97M-V": -29.3, "PW6B95-D3(BJ)": -27.1, "PBE0-D3(BJ)": -29.8, "r²SCAN-D4": -29.2, "range": "2.7 kJ/mol, 9% of their mean size", "signs": "agree"}, "entropy_at_298_K_J_mol_K": -136.5, "parting": ["Mo–C 2.23 Å, order 0.54; summed over that group's 5 donor atoms, 2.46", "H–O 0.97 Å, order 0.93"], "forming": ["Mo–O 3.66 Å, order 0.00", "H–C 2.64 Å, order 0.00"], "charge_on_the_first_reactants_atoms_e": 0.08}]}], "rates": {"°C": [100, 200, 300, 400], "log10_rate_constant_cm3_per_molecule_and_s": {"ωB97M-V": [-38.7, -33.7, -30.3, -27.9], "PW6B95-D3(BJ)": [-38.5, -33.4, -30.1, -27.7], "PBE0-D3(BJ)": [-36.3, -31.7, -28.7, -26.5], "r²SCAN-D4": [-32.9, -29.0, -26.4, -24.6], "range": [5.8, 4.7, 3.9, 3.3]}, "ωB97M-V_log10_chance_per_collision": [-29.3, -24.3, -21.0, -18.6], "ωB97M-V_limited_at_300_°C_by": "a saddle", "ωB97M-V_tunnelling_factor_at_the_highest_saddle": [3.0, 1.9, 1.6, 1.4]}, "run_times": ["search over shapes, conformers and spins, with the learned potential OrbMol-v2, 4 runs (6 to 23 atoms): 12 to 133 s each on 4 vCPUs (AMD EPYC, Intel Xeon).", "ωB97X-D3(BJ) relaxations and vibrations, and single points in four functionals, in PySCF, 2 runs (18 to 23 atoms): 1,188 to 2,501 s each on 8 vCPUs (AMD EPYC).", "ωB97X-D3(BJ) relaxations and vibrations, and single points in four functionals, in PySCF, 2 runs (6 to 11 atoms): 31 to 154 s each on 4 vCPUs (AMD EPYC).", "search for a reaction's path, with the learned potential OrbMol-v2, 2 runs (29 atoms): 2,036 to 2,471 s each on 16 vCPUs (AMD EPYC).", "ωB97X-D3(BJ) saddle search and vibrations, and single points in four functionals, in PySCF (29 atoms): 6,020 s on 16 vCPUs (AMD EPYC).", "ωB97X-D3(BJ) relaxation of a complex, its vibrations, and single points in four functionals, in PySCF (29 atoms): 3,527 s on 16 vCPUs (AMD EPYC)."]}